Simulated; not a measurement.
{"series": "Adsorption of Hacac on hydroxylated HfO₂", "what_changes": "its form and face", "about": "These values are gathered from the members' own records, and the series may have further members that aren't given here. A pair of members is compared in the methods that have both. The methods disagree on it if two put it in opposite orders, each by more than any stated margin, and it's otherwise too close to tell if one is within that margin. Signs are counted likewise. A percentage is null where the mean size is within the margin. Agreement between methods doesn't show that they're right.", "quantities": [{"quantity": "adsorption energy, in eV", "methods_and_checks": ["Plane-wave PAW DFT, with one adsorbate in a periodic slab's cell. A learned potential proposed the poses, r²SCAN+rVV10 relaxed the best, and the other functionals took its lowest structure, which they relaxed again on metals and left as it was elsewhere, so another form may be lower in them. Each value is for the lowest structure found in which the adsorbate stays whole, counted from the clean slab and the free adsorbate, and is negative for binding. A member that reacted in every start, or in effect in its lowest structure, is missing. Reactions weren't searched for and no barrier was calculated, so a member with no remark on a lower product may be only metastable too. Members can also differ in their cell, as each one's coverage shows, and unlike surfaces in their slab's thickness and in how fully they're ended."], "members": [{"member": "hydroxylated monoclinic HfO₂(-111), with 2.3 terminal OH and 2.3 bridging OH per nm²", "note": "0.8 per nm²; O bonded to the surface's Hf at 2.09 Å, with 1 O–H bond of the slab opened; the search also met a lower product of a reaction, at -2.06 eV in r²SCAN+rVV10; its class is unchecked against measurements", "r²SCAN+rVV10": -1.52, "rev-vdW-DF2": -1.12, "RPBE-D3": -0.76, "HSE06-D3": -1.59, "ωB97M-V": -1.68}, {"member": "hydroxylated monoclinic HfO₂(001), with 7.6 bridging OH per nm²", "note": "0.9 per nm²; O bonded to the surface's Hf at 2.29 Å, hydrogen-bonded; the search also met a lower product of a reaction, at -1.43 eV in r²SCAN+rVV10; its class is unchecked against measurements", "r²SCAN+rVV10": -1.21, "rev-vdW-DF2": -0.98, "RPBE-D3": -0.91, "HSE06-D3": -1.19, "ωB97M-V": -1.25}, {"member": "amorphous HfO₂ with 6.7 OH per nm²", "note": "0.8 per nm²; O bonded to the surface's Hf at 2.37 Å, reaching below the outermost atoms; its class is unchecked against measurements", "r²SCAN+rVV10": -1.41, "rev-vdW-DF2": -1.16, "RPBE-D3": -1.2, "HSE06-D3": -1.46, "ωB97M-V": -1.53}], "agreement": {"margin": 0.05, "all methods": {"on_each_member's_sign": {"agree": 3, "disagree": 0}, "on_each_pair's_order": {"agree": 1, "disagree": 2}}, "rev-vdW-DF2 against r²SCAN+rVV10": {"on_each_member's_sign": {"agree": 3, "disagree": 0}, "on_each_pair's_order": {"agree": 2, "disagree": 0, "too_close_to_tell": 1}, "mean_difference": 0.293, "mean_absolute_difference_as_percent_of_the_mean_size": 21.3, "mean_absolute_difference_in_changes_between_members_as_percent_of_their_mean_size": 54.8}, "RPBE-D3 against r²SCAN+rVV10": {"on_each_member's_sign": {"agree": 3, "disagree": 0}, "on_each_pair's_order": {"agree": 1, "disagree": 2}, "mean_difference": 0.423, "mean_absolute_difference_as_percent_of_the_mean_size": 30.7, "mean_absolute_difference_in_changes_between_members_as_percent_of_their_mean_size": 177.4}, "HSE06-D3 against r²SCAN+rVV10": {"on_each_member's_sign": {"agree": 3, "disagree": 0}, "on_each_pair's_order": {"agree": 3, "disagree": 0}, "mean_difference": -0.0333, "mean_absolute_difference_as_percent_of_the_mean_size": 3.4, "mean_absolute_difference_in_changes_between_members_as_percent_of_their_mean_size": 29.0}, "ωB97M-V against r²SCAN+rVV10": {"on_each_member's_sign": {"agree": 3, "disagree": 0}, "on_each_pair's_order": {"agree": 3, "disagree": 0}, "mean_difference": -0.107, "mean_absolute_difference_as_percent_of_the_mean_size": 7.7, "mean_absolute_difference_in_changes_between_members_as_percent_of_their_mean_size": 38.7}}}]}